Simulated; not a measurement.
{"formula": "CaN", "space_group": "C2/m", "property": "band gap", "method": {"name": "HSE06, without phonons or spin–orbit coupling", "program": "dft", "known_error": "We have no test on such magnets, and in our tests on 44 magnetic insulators of 3d metals HSE06 missed the measured gap by 0.7 eV on average."}, "notes": ["Whether the gap is direct is judged in the zone of the magnetic cell, which is twice as large as the crystal's primitive cell and folds its bands.", "The remaining notes are on the crystal's structure and ground state.", "r²SCAN can choose the wrong magnetic order, or give one to a crystal that really has none."], "values": {"band_gap_eV": 1.28, "gap_type": "direct", "least_direct_gap_eV": 1.28, "sizes_of_the_largest_moments_within_atomic_spheres_μB": {"N": 0.27}}, "structure": {"cell": {"a": 12.659, "b": 3.552, "c": 6.264, "beta": 94.73}, "sites": [["Ca", "4i", 0.1455, 0, 0.4135], ["Ca", "4i", 0.3414, 0, 0.1143], ["N", "4i", 0.2589, 0, 0.7522], ["N", "4i", 0.4761, 0, 0.4093]], "relaxed_in": "r²SCAN", "starting_structure": "a guess, made by putting other elements into another crystal's structure, and relaxing or resizing it with learned potentials"}, "ground_state": {"method": "r²SCAN", "program": "dft", "energy_above_hull_meV_per_atom": 0, "band_gap_eV": 0.64, "magnetic_order": "antiferromagnetic"}, "run_times": {"this_property": ["HSE06 single point with band energies (16 atoms, 36 k-points, bands at 8 k-points, spin-polarised): 51 s on 16 vCPUs (AMD EPYC)."]}}